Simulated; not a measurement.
{"series": "Local modes of B_Si–Hf_Si in β-Si₃N₄, by charge", "what_changes": "the charge", "about": "These values are gathered from the members' own records, and the series may have further members that aren't given here. A pair of members is compared in the methods that have both. The methods disagree on it if two put it in opposite orders, each by more than any stated margin, and it's otherwise too close to tell if one is within that margin. Signs are counted likewise. A percentage is null where the mean size is within the margin. Agreement between methods doesn't show that they're right.", "quantities": [{"quantity": "the harmonic wavenumber of the highest local vibrational mode of the defect's light atoms and their neighbours, in cm⁻¹", "methods_and_checks": ["Plane-wave PAW DFT in VASP, by finite displacements, in cells of 64 to 224 sites. Each method relaxes the defect itself, on one fixed lattice. A mode counts as local only outside the host's phonon bands, so a defect with none may still vibrate faster than one whose mode lies in a gap between them. Another method's value is for the mode that is highest in r²SCAN, though it may not be that method's own highest. It's r²SCAN's value times their ratio, which may be from a smaller cell or fewer k-points. A small v is a vacancy. For modes of heavier atoms, r²SCAN passed a check against 45 measured lines in semiconductors, with none in an oxide. It found no mode for one. Its harmonic values of the rest were 2.0% off on average and 9% at worst, and its changes between defects in one host were 8% off, with the right sign in 269 of the 270 that were over 3%. HSE06 was about 2% off, and PBEsol and RPBE 3 to 4% too low."], "members": [{"member": "-1", "note": "In r²SCAN it lies in the gap between the host's phonon bands, from 735 to 854 cm⁻¹. The light atom with the largest share is B (22%), which is nearest to N at 1.52 Å and N at 1.58 Å.", "r²SCAN": 818.0, "HSE06": 833.0, "RPBE": 835.0}, {"member": "0", "note": "In r²SCAN it lies in the gap between the host's phonon bands, from 735 to 854 cm⁻¹. It's mostly a motion of the atoms about the light ones.", "r²SCAN": 825.0, "HSE06": 827.0, "PBEsol": 815.0, "RPBE": 821.0}], "agreement": {"margin": 10.0, "all methods": {"on_each_member's_sign": {"agree": 2, "disagree": 0}, "on_each_pair's_order": {"agree": 0, "disagree": 0, "too_close_to_tell": 1}}, "HSE06 against r²SCAN": {"on_each_member's_sign": {"agree": 2, "disagree": 0}, "on_each_pair's_order": {"agree": 0, "disagree": 0, "too_close_to_tell": 1}, "mean_difference": 8.5, "mean_absolute_difference_as_percent_of_the_mean_size": 1.0, "mean_absolute_difference_in_changes_between_members_as_percent_of_their_mean_size": null}, "RPBE against r²SCAN": {"on_each_member's_sign": {"agree": 2, "disagree": 0}, "on_each_pair's_order": {"agree": 0, "disagree": 0, "too_close_to_tell": 1}, "mean_difference": 6.5, "mean_absolute_difference_as_percent_of_the_mean_size": 1.3, "mean_absolute_difference_in_changes_between_members_as_percent_of_their_mean_size": null}}}]}